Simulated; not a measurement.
{"property": "local vibrational modes of a defect", "host": "β-Si₃N₄", "formula": "Si3N4", "defect": "O on a site of N paired with O on a site of N", "symbol": "O_N–O_N", "charge": "0", "space_group_of_the_host": "P6_3/m", "series": ["Local modes of O on a site of N paired with another defect, in β-Si₃N₄", "Local modes of O_N–O_N in β-Si₃N₄, by charge", "Local modes of O_N–O_N(0) across hosts"], "method": "Every value is calculated by DFT, and not measured, in the plane-wave PAW program VASP 6.6.1, and is in the meta-GGA r²SCAN unless it's under another method's name. The cell has 84 sites, on the lattice of r²SCAN in our DFT code, with one mean-value k-point, a cutoff of 500 eV and the PAW files N_GW_new, O_GW_new and Si. Each run began with a rough one in PBEsol. The form and spin that it starts from were the lowest at this charge in HSE06, in a search of many sites, shapes and spins in our DFT code, on an earlier build, in which this charge is stable for some Fermi levels. That leaves out states whose carrier spreads into the host's bands. Such a search misses a lower form in about 4% of cases. r²SCAN relaxed that start, and moved each light atom (O#1 and O#2) by ±0.02 Å along three axes. The other force constants began as the perfect supercell's in r²SCAN, with guessed springs for new bonds. Those that a local mode needs were then calculated, by further moves along it, until at least 95% of it lay along calculated moves. That analysis is by our own code. To compare methods, the screened hybrid HSE06 and the GGAs PBEsol and RPBE were each set to relax the defect in that cell, and to move it there along the highest of those modes, up to three (only the highest of a degenerate set), allowing for a small change in their shape. All keep that one lattice. Each method's own would change its values. There is no dispersion term, spin–orbit coupling, temperature or zero-point expansion of the lattice.", "lab_check": "For modes of heavier atoms, r²SCAN passed a check against 45 measured lines in semiconductors, with none in an oxide. It found no mode for one. Its harmonic values of the rest were 2.0% off on average and 9% at worst, and its changes between defects in one host were 8% off, with the right sign in 269 of the 270 that were over 3%. HSE06 was about 2% off, and PBEsol and RPBE 3 to 4% too low. Over both H and heavier atoms, 45 isotope shifts were 4.6% off. Most of the measured lines were read in abstracts, reviews and tables, and no mode in a gap of the host's bands was among them.", "known_error": "In 95 defects in oxides, nitrides and other crystals with wide gaps, a cell of about twice this size changed local modes by 0.5% on average and 2.6% at most, but for one that relaxed otherwise. A 2×2×2 k-mesh changed those of about 120 defects by 0.2% on average and 3% at most. Harder PAW files at 950 eV changed 115 defects' modes by 0.5% on average and 7% at most. Moving every atom changed three defects' by at most 0.2%. A mode near a band's edge can count as local in one cell and not in another, and one can be missed if it's weakly localised, above all in a gap, or if it lies mostly on a displaced neighbour. Under 1,000 cm⁻¹ HSE06's values, which come from its forces, are now and then rough. ", "definitions": "A local mode here lies outside the perfect crystal's phonon bands (over 1% above their top, or in a gap and 2.5% clear of them), and has at least 30% of its kinetic energy on the light atoms and their neighbours. The defect's other atoms may have modes of their own, which are given apart, and only where they were calculated and lie over 2% above the bands. The point group is that of the atoms within about 3 Å of the defect, to 0.05 Å. Modes that it makes degenerate are given as one, at their mean, since the cell's shape and its k-points can split them, and can lower the point group too. Wavenumbers are harmonic unless they're called anharmonic, and are for each element's commonest isotope. Whether a mode shows in infrared absorption or Raman scattering isn't calculated. A light atom's force constants and own wavenumbers are with every other atom held, along its three principal axes, and aren't lines of a spectrum. Its quartiles are those of the wavenumbers among which its kinetic energy along that axis is shared once all atoms move. Inside the host's bands these are rough, since they rest mostly on the perfect crystal's force constants, and are no sharp lines. A small v is a vacancy.", "notes": ["In the search r²SCAN preferred a somewhat different structure, so in r²SCAN this one may be metastable."], "structure_in_r²SCAN": {"shape": "One O lies 0.94 Å from a 3-fold site of N, with 2 Si at 1.61 to 1.62 Å. One O lies on a 3-fold site of N, with 2 Si at 1.63 to 1.66 Å. Those two atoms are 2.46 Å apart. Of the host's other atoms, these have drawn together: Si–Si from 2.91 to 2.26 Å.", "point_group": "C1", "atoms_Å": {"O#1": "0.000 0.000 0.000", "O#2": "0.159 -0.484 2.406", "Si#3": "1.263 -1.001 0.020", "Si#4": "-1.467 0.343 -0.606", "Si#5": "1.094 -0.941 3.656", "Si#6": "-1.341 0.185 2.186", "N#7": "-2.273 -0.263 0.793"}, "largest_force_left_eV/Å": 0.005}, "electrons_in_r²SCAN": {"net_spin_μB": 0, "least_gap_within_one_spin_at_the_k_point_eV": 4.28, "energies_of_other_net_spins_above_it_unrelaxed_eV": {"2 μB": 3.67}}, "top_of_the_host's_phonon_bands_in_r²SCAN": "1121 cm⁻¹, from the force constants of a perfect cell of 168 sites. Those lack the long-range field of the longest longitudinal optical waves, which may lie higher, or in a gap. Without that field a gap among the optical bands can also close, and a mode in it then isn't listed.", "local_modes": [{"r²SCAN_wavenumber_cm⁻¹": 1163, "degeneracy": 1, "lies": "4% above the host's phonon bands, but so near them that the longest longitudinal optical waves, which the cell lacks, may reach it", "motion": "O#1 moves to and fro between Si#3 and Si#4, lengthening one distance as it shortens the other: an asymmetric stretch.", "shares_of_its_kinetic_energy": {"O#1": 0.61, "Si#3": 0.1, "N#7": 0.08, "Si#4": 0.04}, "moves_for_a_longest_of_1": {"O#1": "-0.88 0.46 -0.10", "O#2": "-0.07 0.04 -0.02", "Si#3": "0.23 -0.20 0.00", "Si#4": "0.16 -0.04 0.10", "N#7": "0.32 0.19 -0.09"}, "changes_of_bonds_with_those_moves": {"O#1–Si#3": 1.29, "O#1–Si#4": -1.12, "O#2–Si#6": -0.11}, "direction_of_O#1's_move": "84° from the c axis", "isotopes_in_r²SCAN": [{"change": "¹⁸O in place of ¹⁶O at O#1 and O#2", "no_value": "It then mixes with other modes, or no longer counts as local."}], "by_method_cm⁻¹": {"r²SCAN": 1163, "HSE06": 1166, "PBEsol": 1132, "RPBE": 1139}, "methods'_range_as_%_of_their_mean": 3.0}], "light_atoms_in_r²SCAN": [{"atom": "O#1", "neighbours_Å": {"Si#3": 1.612, "Si#4": 1.624}, "angle_between_them_°": 148, "principal_axes": [{"axis": "-0.88 0.45 -0.13", "force_constant_eV/Å²": 61.6, "own_wavenumber_cm⁻¹": 1023, "quartiles_cm⁻¹": [980, 1160, 1160]}, {"axis": "0.17 0.57 0.81", "force_constant_eV/Å²": 10.4, "own_wavenumber_cm⁻¹": 420, "quartiles_cm⁻¹": [230, 340, 470]}, {"axis": "0.44 0.69 -0.58", "force_constant_eV/Å²": 7.23, "own_wavenumber_cm⁻¹": 351, "quartiles_cm⁻¹": [210, 270, 420]}]}, {"atom": "O#2", "neighbours_Å": {"Si#5": 1.627, "Si#6": 1.657}, "angle_between_them_°": 137, "principal_axes": [{"axis": "-0.75 0.38 -0.54", "force_constant_eV/Å²": 50.2, "own_wavenumber_cm⁻¹": 924, "quartiles_cm⁻¹": [920, 1010, 1050]}, {"axis": "0.53 -0.15 -0.84", "force_constant_eV/Å²": 14.7, "own_wavenumber_cm⁻¹": 500, "quartiles_cm⁻¹": [320, 470, 580]}, {"axis": "0.40 0.91 0.09", "force_constant_eV/Å²": 5.57, "own_wavenumber_cm⁻¹": 308, "quartiles_cm⁻¹": [220, 250, 330]}]}], "bonds_by_method_Å": {"mean from O#1 to Si#3 and Si#4": {"r²SCAN": 1.618, "HSE06": 1.617, "PBEsol": 1.63, "RPBE": 1.629}, "mean from O#2 to Si#5 and Si#6": {"r²SCAN": 1.642, "HSE06": 1.64, "PBEsol": 1.651, "RPBE": 1.652}}, "host_crystal": {"primitive_cell_Å": ["0.0000 0.0000 -2.9061", "3.8027 -6.5865 0.0000", "-7.6055 0.0000 0.0000"], "supercell_matrices": {"84 sites": [[2, 1, 0], [2, -1, -1], [-2, 0, -1]]}}, "run_times": ["r²SCAN relaxation, force constants and local modes, in VASP, in the small cell (84 atoms): 2,283 s on 16 vCPUs (AMD EPYC).", "HSE06 relaxation and displacements, in VASP, in the small cell (84 atoms): 1,210 s on 16 vCPUs (AMD EPYC).", "PBEsol relaxation and displacements, in VASP, in the small cell (84 atoms): 254 s on 16 vCPUs (AMD EPYC).", "RPBE relaxation and displacements, in VASP, in the small cell (84 atoms): 330 s on 16 vCPUs (AMD EPYC).", "r²SCAN single point at another spin, in VASP, in the small cell (84 atoms): 114 s on 16 vCPUs (Intel Xeon)."]}